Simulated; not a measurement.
{"formula": "Ba3MnN4", "space_group": "Pbca", "property": "orbital make-up of the electronic states", "method": {"name": "r²SCAN, with Löwdin's projections of the states", "program": "our DFT code", "known_error": "In our tests on 61 crystals, our DFT code and VASP agreed within 0.05 eV on a centre and 1 point on a share nine times in ten, but another choice of orbitals often changes a share by 10 to 60% of itself, and typically moves a centre by 0.1 eV, or by 0.3 for an early metal's d and 0.7 for a metal's p."}, "notes": ["Our DFT code projects the states on free atoms' orbitals, made orthogonal by Löwdin's method, and our own script averages over energy, so counts and shares are approximate.", "A shell's centre is the mean energy of the middle 80% of its filled states, over all its element's atoms, and its marks are the means around their 10% and 90% points. Its count includes its share of the bonds, so a formally empty shell has one too.", "What a shell has below the lowest energy that is counted, as in the 2s bands of N, O and F, is left out, so its count can be short.", "Energies are from the Fermi level, and states are counted down to −12 eV, or −17 for Ba 5p. A shell may have gaps between its marks, so its centre is a mean and needn't be a level. Weight in a distant band can pull a mark far out, and the centre too.", "Densities of states are of both spins, and are converged to about 5%, except beside narrow peaks and in dips. Those at the Fermi level are averaged over about 0.1 eV, so beside a steep edge they take in its tail.", "The rest of the states lies in shells that aren't named, such as most elements' outer s, or in no orbital, as between the atoms. Most metals' empty p shells aren't projected on, so their neighbours' counts and shares take in part of that weight.", "The empty d shell of Ba is projected on for the shares, and not for the counts.", "The d shell of Ba is wide enough to take in part of the neighbours' states, so its weight at the Fermi level can be too high.", "These states are calculated without spin–orbit coupling, which would split Ba 5p.", "The remaining notes are on the crystal's structure and ground state.", "r²SCAN can give a metal moments that are too large, or that the real one lacks, and can choose the wrong order."], "caution": "The crystal's structure or ground state is in some doubt; see the notes after the results.", "values": {"filled_shells": {"Ba 5p": {"electrons_per_atom": 5.9, "centre_eV": -13.4, "lower_mark_eV": -15.1, "upper_mark_eV": -12.2}, "Mn 3d": {"electrons_per_atom": 5.0, "centre_eV": -4.58, "lower_mark_eV": -5.1, "upper_mark_eV": -2.5}, "N 2p": {"electrons_per_atom": 4.3, "centre_eV": -3.2, "lower_mark_eV": -4.7, "upper_mark_eV": -1.7}}, "states_at_the_fermi_level_per_eV_per_atom": 0.47, "mean_states_per_eV_per_atom_in_ranges_from_the_fermi_level": {"−1.5 to 0 eV": 0.083, "−0.3 to 0 eV": 0.34, "0 to 0.3 eV": 0.39, "0 to 1.5 eV": 0.38}, "shares_at_the_fermi_level_percent": {"N 2p": 40, "Mn 3d": 40, "Ba 5d": 14, "the rest": 6}, "states_at_the_fermi_level_per_eV_per_atom_of_its_element": {"Ba 5d": 0.17, "Mn 3d": 1.51, "N 2p": 0.38}}, "structure": {"cell": {"a": 10.188, "b": 11.74, "c": 10.511}, "sites": [["Ba", "8c", 0.0324, 0.1062, 0.1266], ["Ba", "8c", 0.1202, 0.645, 0.0296], ["Ba", "8c", 0.1971, 0.1186, 0.7287], ["Mn", "8c", 0.2007, 0.1127, 0.4046], ["N", "8c", 0.0811, 0.0184, 0.3521], ["N", "8c", 0.1291, 0.2197, 0.4911], ["N", "8c", 0.193, 0.5393, 0.5033], ["N", "8c", 0.2141, 0.6679, 0.2763]], "relaxed_in": "r²SCAN", "starting_structure": "a guess, made by putting other elements into another crystal's structure, and relaxing or resizing it with learned potentials"}, "ground_state": {"method": "r²SCAN", "program": "our DFT code", "energy_above_hull_meV_per_atom": 0, "magnetic_order": "ferromagnetic"}, "notes_on_the_results": {"notes": ["Within 1.5 eV of the Fermi level the density of states, per eV and atom and averaged over about 0.1 eV, is highest (0.67) at the upper end of that range. Unaveraged, it is under 0.002, as in a gap or a very light band, from about −1.48 to −0.63 eV.", "The remaining notes are on the crystal's structure and ground state.", "The ground state's Fermi level lies about 0.6 eV above a gap of about 0.9 eV, with 8 electrons between them for every 64 atoms.", "Without a U, r²SCAN may turn an insulating nitride with moments into a metal: in our tests HSE06 opened a gap of over 0.3 eV in 12 of 40 such metals."]}, "run_times": {"this_property": ["Our DFT code, r²SCAN single point with density of states, 2 runs (64 atoms, 48 k-points, 294-point k-mesh for the density of states, spin-polarised): 13 to 17 min each on 16 vCPUs (AMD EPYC).", "Of these, the runs added for the analysis of the shells (methods run: r²SCAN) used 3.4 vCPU-hours.", "Of these, the runs added for the analysis of the Fermi level (methods run: r²SCAN) used 4.5 vCPU-hours.", "A calculation may also rest on runs that weren't added for it."]}}